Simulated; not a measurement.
{"material": "Pnma Sr₃GeO(100) on F-43m NbFeSb(110)", "family": "junctions of semiconductors and insulators", "design": {"substrate": "NbFeSb", "film": "Sr3GeO", "fit": 1}, "method": "One abrupt interface between two stoichiometric slabs in vacuum, at 0 K, with the film strained to the substrate. Indices are on the axes of each space group's standard setting. Each crystal was relaxed beforehand in r²SCAN+rVV10 in VASP. The learned potential PET-MAD ranked its faces and endings, and with D3 chose the arrangement, and but for magnetic metals and some other magnets set the film's thinning and inner displacements and each slab's far face, which DFT holds as they are. r²SCAN+rVV10 in our DFT code (PAW, 480 eV, dipole correction) relaxed up to 6 Å on each side of the interface, and the same atoms of each slab alone, for up to three pairs of endings. The values are those of the pair with the highest work of separation less the cost of its two cuts, which is the potential's less what the bare slabs gain in DFT. Band edges are those of the unstrained bulk crystals in HSE06, plus any spin–orbit shift from r²SCAN in VASP, lined up by the atoms' potentials in each slab's middle, and followed to the interface along any field there.", "check_against_measurements": {"summary": "The valence offsets were compared with published measurements on 103 pairs, whatever face was measured, and the conduction offsets on 40, many of them derived from measured gaps. They were 0.91 and 0.93 eV off (root mean square). Half of the valence offsets were within 0.38 eV, but 19 missed by over 1 eV, and the worst by 3.9 eV. Sorted afterwards, those with a face that is said to be made neutral by a partly filled plane, or with a warning of a field, did no better than predicting no change, and those with a gap of over 6 eV were about 1.2 eV off. The work and the dipole are unchecked. About a fifth of the library was added after this comparison: most of its magnets, ordered alloys and semimetals, every crystal of over 24 atoms, and those with Pr, Nd or a noble gas.", "properties": {"valence offset": {"bar": "missed, with a mean error in a change of 0.92 eV, against a bar of 0.35 and 1.76 for predicting no change", "least_change_taken_as_resolved": "0.95 eV"}, "conduction offset": {"bar": "missed, with a mean error in a change of 0.70 eV, against a bar of 0.35 and 1.42 for predicting no change", "least_change_taken_as_resolved": "0.95 eV"}}}, "known_limit": "Our DFT code often warns that a k-mesh, which is shifted off Γ, lacks the crystal's symmetry. For 107 bulk crystals with that warning, the HSE06 gaps were within 0.1 eV of VASP's. Its effect on the slabs is untested.", "warnings": ["Nothing tests how far the two crystals would react in time, or whether this interface could be grown. Other faces, endings or oxygen contents can give very different values."], "caution": "Some of these results are doubtful; see the notes after them.", "substrate": {"formula": "NbFeSb", "space_group": "F-43m", "lattice_lengths_A": [5.91, 5.91, 5.91], "face": "(110)", "cells_in_the_ending": 1, "outer_planes_before_relaxing": "NbFeSb, NbFeSb at 2.1 Å", "on_the_relaxed_bare_face": "each element's outermost atom lies at a depth of 0.0 Å for Sb, 0.3 Å for Nb and 0.3 Å for Fe", "hse06_gap_eV": 1.26, "r2scan_rvv10_gap_without_spin_orbit_coupling_eV": 0.75, "spin_orbit_coupling_included": true, "bare_ionisation_energy_eV": 4.7, "bare_electron_affinity_eV": 3.44}, "film": {"formula": "Sr3GeO", "space_group": "Pnma", "lattice_lengths_A": [7.117, 10.069, 7.128], "face": "(100)", "cells_in_the_ending": 1, "outer_planes_before_relaxing": "Sr₂, Sr₂Ge₂O₂ at 1.6 Å", "on_the_relaxed_bare_face": "each element's outermost atom lies at a depth of 0.0 Å for Sr, 1.3 Å for O and 1.4 Å for Ge", "note": "The lattice lengths are the unstrained crystal's, and the bare levels the strained film's.", "hse06_gap_eV": 0.66, "r2scan_rvv10_gap_without_spin_orbit_coupling_eV": 0.51, "spin_orbit_coupling_included": true, "bare_ionisation_energy_eV": 2.06, "bare_electron_affinity_eV": 1.4}, "fit": "1 cell of Sr₃GeO(100) on 3 of NbFeSb(110), with [001] along [1-1-2], in 74.1 Å² and 169 atoms; the film is strained by +1.7% and +1.6% in the plane and −0.8% along its normal", "values": {"valence_offset_eV": 0.51, "conduction_offset_eV": -0.09, "work_of_separation_J_per_m2": 1.43, "shortest_distance_across_A": 2.34, "interface_dipole_eV": -2.13, "alignment": "between types I and II, as the two conduction edges are nearly level"}, "standard_errors": {}, "definitions": {"valence_offset_eV": "The film's valence edge less the substrate's.", "conduction_offset_eV": "The film's conduction edge less the substrate's.", "work_of_separation_J_per_m2": "The energy to part the interface into two relaxed slabs, with the film still strained.", "shortest_distance_across_A": "The shortest distance between an atom of the substrate and one of the film.", "interface_dipole_eV": "How far joining raises the film's levels against the substrate's, from where a common vacuum level puts them."}, "search": ["the learned potential PET-MAD, with D3's dispersion, relaxed 48 placings of 2 pairs of endings, and has a work of separation of 1.47 J/m² for this one", "NbFeSb ends, before relaxing and in one cell of its face, in NbFeSb, NbFeSb at 2.1 Å", "Sr₃GeO ends, before relaxing and in one cell of its face, in Sr₂, Sr₂Ge₂O₂ at 1.6 Å"], "other_endings": ["in the same DFT with Sr₃GeO ending in Sr, Sr at 0.3 Å, Sr₂Ge₂O₂ at 2.0 Å (the cut goes through a plane of Sr₂, and leaves it partly filled, with Sr), which ranks 0.07 J/m² behind: valence offset +0.52 eV, conduction offset −0.07 eV, dipole −2.12 eV and work of separation 1.43 J/m², with a bare ionisation energy of 2.05 eV for Sr₃GeO and Ge–Fe nearest across (its joined cell's furthest atom, of Ge, moved 2.37 Å; less sure, for next to no gap in the joined cell, states deep in a bare slab's gap, a rearranged joined cell, a rearranged bare slab and the start of a reaction or of mixing)"], "bonding": "shortest distance across 2.34 Å (Ge–Fe, the film's atom first); contacts within 1.17 times their covalent radii and 0.7 Å of both atoms' shortest: Ge–Fe 1.3 per nm² at 2.34 Å, Ge–Nb 2.7 per nm² at 2.76–2.97 Å, Sr–Fe 4.0 per nm² at 3.24–3.40 Å, Sr–Nb 4.0 per nm² at 3.26–3.85 Å, Sr–Sb 8.1 per nm² at 3.26–3.39 Å", "structure": {"cell_A": [[4.179, 5.91, 0.0], [-8.358, 5.91, 0.0], [0.0, 0.0, 61.44]], "symbols": "Nb Fe Sb Nb Fe Sb Nb Fe Sb Nb Fe Sb Nb Fe Sb Nb Fe Sb Nb Fe Sb Nb Fe Sb Nb Fe Sb Nb Fe Sb Nb Fe Sb Nb Fe Sb Nb Fe Sb Nb Fe Sb Nb Fe Sb Nb Fe Sb Nb Fe Sb Nb Fe Sb Nb Fe Sb Nb Fe Sb Nb Fe Sb Nb Fe Sb Nb Fe Sb Nb Fe Sb Nb Fe Sb Nb Fe Sb Nb Fe Sb Nb Fe Sb Nb Fe Sb Nb Fe Sb Nb Fe Sb Nb Fe Sb Nb Fe Sb Sr Sr Ge Sr O O Sr Ge Sr Sr Sr Sr Ge Sr O O Sr Ge Sr Sr Sr Sr Ge Sr O O Sr Ge Sr Sr Sr Sr Ge Sr O O Sr Ge Sr Sr Sr Sr Ge Sr O O Sr Ge Sr Sr Sr Sr Ge Sr O O Sr Ge Sr Sr Sr Sr Ge Sr O O Sr Ge Sr Sr", "substrate_atoms": 99, "positions_from_the_learned_potential_A": [[-4.18, 5.96, 7.24], [-2.09, 7.39, 7.3], [-4.18, 8.95, 6.95], [-2.09, 8.87, 9.14], [-4.18, 10.4, 9.21], [-2.09, 5.91, 9.28], [-4.18, 5.93, 11.34], [-2.09, 7.4, 11.35], [-4.18, 8.88, 11.28], [-2.09, 8.87, 13.4], [-4.18, 10.34, 13.4], [-6.27, 5.91, 13.4], [-4.18, 5.91, 15.49], [-2.09, 7.39, 15.49], [-4.18, 8.87, 15.49], [-2.09, 8.87, 17.58], [-4.18, 10.34, 17.58], [-2.09, 5.91, 17.58], [-4.18, 5.91, 19.67], [-2.09, 7.39, 19.67], [-4.18, 8.87, 19.67], [-2.09, 8.87, 21.76], [-4.18, 10.34, 21.76], [-2.09, 5.91, 21.76], [-4.18, 5.91, 23.85], [-2.1, 7.39, 23.83], [-4.18, 8.87, 23.87], [-2.08, 8.87, 25.99], [-4.15, 10.37, 25.93], [-2.13, 5.9, 25.92], [-4.28, 6.05, 28.0], [-2.09, 7.33, 27.97], [-4.15, 8.98, 28.11], [-0.0, 0.05, 7.24], [-6.27, 7.39, 7.3], [-0.0, 3.04, 6.95], [2.09, 2.96, 9.14], [0.0, 4.49, 9.21], [-6.27, 5.91, 9.28], [0.0, 0.02, 11.34], [-6.27, 7.4, 11.35], [-0.0, 2.97, 11.28], [2.09, 2.96, 13.4], [0.0, 4.43, 13.4], [2.09, 5.91, 13.4], [-8.36, 5.91, 15.49], [-6.27, 7.39, 15.49], [0.0, 2.96, 15.49], [2.09, 2.96, 17.58], [0.0, 4.43, 17.58], [-6.27, 5.91, 17.58], [0.0, 0.0, 19.67], [-6.27, 7.39, 19.67], [0.0, 2.96, 19.67], [-6.27, 8.87, 21.76], [0.0, 4.43, 21.76], [-6.27, 5.91, 21.76], [-8.35, 5.92, 23.84], [-6.27, 7.4, 23.83], [-0.0, 2.96, 23.86], [2.09, 3.0, 25.96], [0.01, 4.48, 25.89], [-6.29, 5.93, 25.9], [0.07, 0.13, 28.09], [-6.29, 7.41, 27.95], [-0.04, 3.08, 28.07], [-0.0, 5.96, 7.24], [-2.09, 1.48, 7.3], [-4.18, 3.04, 6.95], [-2.09, 2.96, 9.14], [-4.18, 4.49, 9.21], [2.09, 5.91, 9.28], [0.0, 5.93, 11.34], [-2.09, 1.49, 11.35], [-4.18, 2.97, 11.28], [-2.09, 2.96, 13.4], [-4.18, 4.43, 13.4], [-2.09, 5.91, 13.4], [0.0, 5.91, 15.49], [-2.09, 1.48, 15.49], [-4.18, 2.96, 15.49], [-2.09, 2.96, 17.58], [-4.18, 4.43, 17.58], [2.09, 5.91, 17.58], [0.0, 5.91, 19.67], [-2.09, 1.48, 19.67], [-4.18, 2.96, 19.67], [-2.09, 2.96, 21.76], [-4.18, 4.43, 21.76], [2.09, 5.91, 21.76], [0.0, 5.92, 23.85], [-2.09, 1.48, 23.83], [-0.01, 8.87, 23.86], [-2.11, 2.97, 25.98], [-4.21, 4.44, 25.94], [2.15, 5.92, 25.93], [0.04, 6.05, 27.86], [-2.07, 1.47, 27.97], [-4.19, 3.03, 28.14], [0.62, 1.02, 54.49], [-3.67, 4.05, 54.49], [-0.88, 3.44, 53.1], [-3.04, 9.25, 53.3], [3.6, 5.25, 53.17], [-0.67, 8.27, 53.17], [1.44, 6.73, 53.07], [-4.98, 6.5, 52.99], [2.08, 3.55, 51.8], [-1.76, 6.27, 51.8], [-7.97, 6.23, 51.13], [-4.25, 3.59, 51.13], [1.32, 6.55, 49.77], [-4.67, 6.94, 49.68], [1.38, 2.17, 49.68], [-2.82, 5.14, 49.68], [-0.93, 3.37, 49.69], [-2.84, 9.54, 49.52], [2.26, 3.97, 48.1], [-1.43, 6.58, 48.1], [-7.7, 6.57, 47.75], [-4.0, 3.97, 47.75], [-0.72, 3.67, 46.26], [-3.06, 9.22, 46.2], [3.44, 5.13, 46.16], [-0.73, 8.08, 46.16], [1.59, 6.94, 46.12], [-4.92, 6.59, 46.05], [2.05, 3.68, 44.57], [-1.64, 6.29, 44.56], [-7.91, 6.29, 44.22], [-4.22, 3.68, 44.22], [1.35, 6.59, 42.73], [-4.68, 6.94, 42.67], [1.36, 2.17, 42.63], [-2.82, 5.13, 42.63], [-0.97, 3.31, 42.59], [-2.82, 9.58, 42.52], [2.26, 3.97, 41.04], [-1.43, 6.58, 41.03], [-7.7, 6.57, 40.69], [-4.0, 3.97, 40.69], [-0.72, 3.67, 39.2], [-3.06, 9.22, 39.14], [3.44, 5.13, 39.1], [-0.73, 8.08, 39.1], [1.59, 6.94, 39.06], [-4.92, 6.59, 38.99], [2.05, 3.68, 37.51], [-1.64, 6.29, 37.5], [-7.91, 6.29, 37.16], [-4.22, 3.68, 37.16], [1.27, 6.64, 35.86], [-4.72, 6.94, 35.67], [1.42, 2.21, 35.69], [-2.87, 5.12, 35.58], [-0.94, 3.19, 35.59], [-2.81, 9.59, 35.38], [2.13, 4.16, 34.05], [-1.28, 6.49, 33.89], [-7.83, 6.33, 32.89], [-3.9, 3.72, 33.66], [-0.7, 3.53, 32.49], [-2.11, 8.89, 30.74], [2.88, 5.17, 32.04], [-0.52, 7.99, 32.17], [1.52, 7.05, 31.25], [-6.14, 6.04, 29.95], [1.96, 3.59, 30.52], [-2.11, 4.72, 30.11]], "relaxed_positions_A": [[-4.18, 5.96, 7.24], [-2.09, 7.39, 7.3], [-4.18, 8.95, 6.95], [-2.09, 8.87, 9.14], [-4.18, 10.4, 9.21], [-2.09, 5.91, 9.28], [-4.18, 5.93, 11.34], [-2.09, 7.4, 11.35], [-4.18, 8.88, 11.28], [-2.09, 8.87, 13.4], [-4.18, 10.34, 13.4], [-6.27, 5.91, 13.4], [-4.18, 5.91, 15.49], [-2.09, 7.39, 15.49], [-4.18, 8.87, 15.49], [-2.09, 8.87, 17.58], [-4.18, 10.34, 17.58], [-2.09, 5.91, 17.58], [-4.18, 5.91, 19.67], [-2.09, 7.39, 19.67], [-4.18, 8.87, 19.67], [-2.09, 8.87, 21.76], [-4.18, 10.34, 21.76], [-2.09, 5.91, 21.76], [-4.18, 5.91, 23.84], [-2.09, 7.38, 23.84], [-4.17, 8.87, 23.86], [-2.08, 8.84, 25.98], [-4.18, 10.35, 25.96], [-2.11, 5.87, 25.91], [-4.23, 6.0, 27.98], [-2.1, 7.29, 27.96], [-4.16, 8.92, 28.09], [-0.0, 0.05, 7.24], [-6.27, 7.39, 7.3], [-0.0, 3.04, 6.95], [2.09, 2.96, 9.14], [0.0, 4.49, 9.21], [-6.27, 5.91, 9.28], [0.0, 0.02, 11.34], [-6.27, 7.4, 11.35], [-0.0, 2.97, 11.28], [2.09, 2.96, 13.4], [0.0, 4.43, 13.4], [2.09, 5.91, 13.4], [-8.36, 5.91, 15.49], [-6.27, 7.39, 15.49], [0.0, 2.96, 15.49], [2.09, 2.96, 17.58], [0.0, 4.43, 17.58], [-6.27, 5.91, 17.58], [0.0, 0.0, 19.67], [-6.27, 7.39, 19.67], [0.0, 2.96, 19.67], [-6.27, 8.87, 21.76], [0.0, 4.43, 21.76], [-6.27, 5.91, 21.76], [-8.35, 5.91, 23.83], [-6.27, 7.39, 23.85], [-0.0, 2.95, 23.86], [2.09, 2.96, 25.96], [0.01, 4.46, 25.93], [-6.29, 5.89, 25.9], [0.01, 0.05, 28.05], [-6.28, 7.33, 28.0], [-0.03, 2.99, 28.06], [-0.0, 5.96, 7.24], [-2.09, 1.48, 7.3], [-4.18, 3.04, 6.95], [-2.09, 2.96, 9.14], [-4.18, 4.49, 9.21], [2.09, 5.91, 9.28], [0.0, 5.93, 11.34], [-2.09, 1.49, 11.35], [-4.18, 2.97, 11.28], [-2.09, 2.96, 13.4], [-4.18, 4.43, 13.4], [-2.09, 5.91, 13.4], [0.0, 5.91, 15.49], [-2.09, 1.48, 15.49], [-4.18, 2.96, 15.49], [-2.09, 2.96, 17.58], [-4.18, 4.43, 17.58], [2.09, 5.91, 17.58], [0.0, 5.91, 19.67], [-2.09, 1.48, 19.67], [-4.18, 2.96, 19.67], [-2.09, 2.96, 21.76], [-4.18, 4.43, 21.76], [2.09, 5.91, 21.76], [0.0, 5.91, 23.84], [-2.09, 1.48, 23.84], [-0.01, 8.86, 23.85], [-2.11, 2.94, 25.96], [-4.2, 4.42, 25.95], [2.13, 5.89, 25.91], [0.04, 5.95, 27.88], [-2.07, 1.42, 27.96], [-4.19, 2.94, 28.11], [0.63, 1.07, 54.52], [-3.66, 4.11, 54.52], [-0.87, 3.5, 53.13], [-3.03, 9.3, 53.32], [3.62, 5.3, 53.2], [-0.66, 8.33, 53.2], [1.45, 6.79, 53.1], [-4.97, 6.56, 53.02], [2.09, 3.6, 51.83], [-1.75, 6.32, 51.83], [-7.96, 6.28, 51.16], [-4.24, 3.65, 51.16], [1.33, 6.61, 49.8], [-4.66, 7.0, 49.71], [1.39, 2.23, 49.7], [-2.81, 5.2, 49.7], [-0.92, 3.42, 49.72], [-2.83, 9.59, 49.55], [2.27, 4.03, 48.13], [-1.41, 6.63, 48.13], [-7.68, 6.63, 47.78], [-3.99, 4.02, 47.78], [-0.71, 3.72, 46.29], [-3.05, 9.28, 46.23], [3.45, 5.18, 46.19], [-0.72, 8.14, 46.19], [1.6, 7.0, 46.15], [-4.91, 6.64, 46.08], [2.06, 3.73, 44.6], [-1.63, 6.34, 44.59], [-7.9, 6.34, 44.25], [-4.21, 3.74, 44.25], [1.36, 6.65, 42.76], [-4.67, 7.0, 42.7], [1.37, 2.23, 42.66], [-2.81, 5.18, 42.66], [-0.96, 3.37, 42.62], [-2.81, 9.64, 42.55], [2.27, 4.03, 41.06], [-1.41, 6.63, 41.06], [-7.68, 6.63, 40.72], [-3.99, 4.02, 40.72], [-0.71, 3.72, 39.23], [-3.05, 9.28, 39.17], [3.45, 5.18, 39.13], [-0.72, 8.14, 39.13], [1.6, 7.0, 39.09], [-4.91, 6.64, 39.02], [2.06, 3.73, 37.53], [-1.63, 6.34, 37.53], [-7.9, 6.34, 37.19], [-4.21, 3.74, 37.19], [1.26, 6.69, 35.88], [-4.72, 6.98, 35.69], [1.42, 2.25, 35.73], [-2.85, 5.17, 35.6], [-0.91, 3.26, 35.67], [-2.82, 9.62, 35.39], [2.15, 4.18, 34.1], [-1.31, 6.51, 33.89], [-7.83, 6.33, 32.91], [-3.9, 3.69, 33.74], [-0.7, 3.55, 32.53], [-2.1, 8.91, 30.77], [2.86, 5.2, 32.1], [-0.51, 8.02, 32.2], [1.5, 7.04, 31.28], [-6.11, 6.13, 29.99], [2.0, 3.64, 30.53], [-2.16, 4.66, 30.11]], "largest_force_eV_per_A": 0.032}, "notes_on_the_results": {"warnings": ["Alone, the slab of NbFeSb has states deep in its gap, as a face that isn't fully reconstructed does. Its bare levels, the dipole and the work may therefore be far from a real surface's, and so may the line-up where the crystals hardly bond.", "The joined cell has next to no gap in r²SCAN, so the offsets depend on how the states there are filled.", "The joined cell has rearranged, moving an atom of Ge in Sr₃GeO by 2.4 Å, and another search could end elsewhere.", "The crystals have begun to react or mix, and the values include that. These atoms have lost at least half of their shortest bonds to their own crystal, and are bonded to the other: 1 Sr of Sr₃GeO (from O to Fe), 1 Ge of Sr₃GeO (from Sr to Fe) and 1 Sr of Sr₃GeO (from O to Nb)."]}, "run_times": ["structure search with the learned potential PET-MAD and D3 (169 atoms): 454 s on 16 vCPUs (AMD EPYC).", "r²SCAN+rVV10 potentials and edges of a bulk crystal in our DFT code, 2 runs (3 to 20 atoms): 3 to 9 s each on 16 vCPUs (AMD EPYC).", "HSE06 band edges of a bulk crystal in our DFT code (3 atoms): 11 s on 16 vCPUs (AMD EPYC).", "HSE06 band edges of a bulk crystal in our DFT code (20 atoms): 9 s on 60 vCPUs (AMD EPYC).", "r²SCAN+rVV10 relaxation of a slab in our DFT code, 5 runs (70 to 169 atoms): 128 to 615 s each on 16 vCPUs (Intel Xeon).", "r²SCAN+rVV10 single point of a slab in our DFT code, 5 runs (70 to 169 atoms): 65 to 608 s each on 16 vCPUs (Intel Xeon)."]}